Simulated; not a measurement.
{"formula": "SrCu5In2", "space_group": "Immm", "property": "plasma frequency and Fermi velocity", "method": {"name": "r²SCAN", "program": "The DFT code and BoltzTraP2 26.3.1", "known_error": "In our tests on 28 metals, its plasma frequencies missed the measured ones by 13% in the median and were mostly too high, most of all in the magnets Fe and FeSn, at 1.7 and 2.6 times the measured."}, "notes": ["BoltzTraP2 interpolated the bands from 645 irreducible k-points. The sums over the Fermi surface are at 300 K, without spin–orbit coupling. The plasma frequency is Drude's, unscreened. All electrons are taken to have one mean free path λ, which isn't calculated. Correlations that make electrons heavier are left out."], "values": {"plasma_frequency_eV": 5.62, "rms_fermi_velocity_1e5_m_per_s": 8.07, "resistivity_times_mean_free_path_1e-16_ohm_m2": 13.1, "lowest_plasma_frequency_eV": 5.22, "highest_plasma_frequency_eV": 5.83, "resistivity_times_mean_free_path_along_best_axis_1e-16_ohm_m2": 12.1, "resistivity_times_mean_free_path_along_worst_axis_1e-16_ohm_m2": 15.4}, "structure": {"cell": {"a": 4.009, "b": 6.683, "c": 10.998}, "sites": [["Sr", "2a", 0, 0, 0], ["Cu", "2d", 0.5, 0, 0.5], ["Cu", "8l", 0, 0.1773, 0.3882], ["In", "4j", 0.5, 0, 0.255]], "relaxed_in": "r²SCAN", "starting_structure": "a guess, made by putting other elements into a known structure and scaling its cell"}, "ground_state": {"method": "r²SCAN", "program": "dft", "energy_above_hull_meV_per_atom": 187, "magnetic_order": "none"}, "notes_on_the_results": {"notes": ["The plasma frequency is 5.83 eV along b, 5.79 along a and 5.22 along c, with a root mean square of 5.62. On their own k-mesh, these sums have 0.34 states per eV and atom at the Fermi level.", "The resistivity times λ is 12.1 × 10⁻¹⁶ Ω m² along b, 12.2 along a and 15.4 along c, with a harmonic mean of 13.1."]}, "run_times": {"this_property": ["r²SCAN single point with band energies (8 atoms, 300 k-points, bands at 98 k-points): 25 s on 4 vCPUs (AMD EPYC).", "r²SCAN single point with band energies, 4 runs (8 atoms, 300 k-points): from 12 s (bands at 249 k-points) to 19 s (bands at 320 k-points) on 16 vCPUs (AMD EPYC), summing to 63 s.", "BoltzTraP2, band interpolation and Boltzmann transport, 3 runs (8 atoms, 6 bands): from 12 s (98 irreducible k-points) to 15 s (645 irreducible k-points) on 4 vCPUs (AMD EPYC), summing to 40 s.", "Together these used 21 vCPU-minutes."]}}